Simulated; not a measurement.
{"film": "amorphous In–Zn oxide (In:Zn = 1:5)", "defect": "an oxygen vacancy", "series": "Oxygen vacancies in amorphous In–Zn oxide (In:Zn = 1:5), from site to site", "method": "Plane-wave PAW DFT in our DFT code, at the one k-point (¼, ¼, ¼) and at the film's own fixed lattice. r²SCAN found the structures, with the middle of a smooth cutoff at 330 eV in the searches and then at 540 eV. HSE06, DD-PBE0 and HISS are single points at those structures, at 510 eV. DD-PBE0 has 1/ε∞ = 0.253 of exact exchange, by the film's calculated ε∞, and HISS is a double range-separated hybrid. An even number of electrons was relaxed without spin, and then tested for a lower magnetic state in r²SCAN, but in the hybrids only at saddles with a narrow gap. \"HSE06, relaxed\" is no single point, but has each structure converged again in HSE06. At each charge DFT relaxed starting structures about the site, and for a full shell that stayed there a learned potential proposed more. The lowest form at the site was taken, which needn't be the lowest in the cell. Where hops were searched, it then settled, step by step, into any lower minimum that it reaches with its electrons kept, either over less than 0.2 eV or, if that minimum is no hop away, by a way no higher than its lowest hop. Values are for the settled form unless they say otherwise. A vacancy lies at that O site of the perfect film which is left over when all O are matched to those by the least movement, so it can move while trapped electrons stay on some of the same metals. An ionised one often settles at another site, and its main level then includes that move. Annealing, which wasn't done, would let an ionised one find lower sites and the glass close up further about it, and so raise its levels. A hop moves an O or H by over 1.5 Å to another site, or changes what an H is bonded to. It keeps any trapped electrons at every minimum and saddle on its way, and in r²SCAN has a barrier back of at least 0.15 eV. Its barrier is r²SCAN's highest saddle over the start, with no zero-point energy or correction for images. Where it has several, those within 0.1 eV of that one were tested too, and some lower ones, as where its prefactor is large. Its rate adds the waiting time over any of them that lengthens the wait by a quarter or more in some method. An untested one may still be the slowest. A rate is along that one way, and counts no time in any minimum but the start. A hop's end may fall further. A single hop may be undone, so these aren't the activation energies of diffusion. Climbing-image nudged elastic bands (NEBs) ran towards the likeliest neighbouring minima. A saddle was sought at each hump, and any that converged was relaxed down both sides, until saddles, or NEBs with no hump, joined the two ends, or a few rounds had run. The lowest hops found are given, with each sort of end in turn. Rates are from harmonic transition-state theory with quantum modes and no thermal expansion, times Skodje and Truhlar's tunnelling factor for a parabolic barrier. A prefactor is one saddle's rate divided by exp(−barrier/kT), so it includes the zero-point energy, which the barrier leaves out. Every method's rate has r²SCAN's prefactor, in which any other mode within 15 cm⁻¹ of zero counts as 15. The modes are the whole cell's, at the lower cutoff. Structures and charges are r²SCAN's. In, Ga and Zn count as bonded to O within 2.65, 2.35 and 2.5 Å, and to H within 2.45, 2.2 and 2.25. A bond to O is broken or made if it passes that by 0.15 Å on both sides. Coordinates are in Å from the O, the vacant site, the H or the middle of two H.", "film's_making": "The film is modelled by 6 cubic, periodic and stoichiometric cells of 150 atoms, with no surface and no hydrogen of their own. A learned potential cooled each from a melt, at 30 K/ps from 1,900 to 700 K, at no pressure. Most compositions were cooled more slowly, but those like this one then tend to crystallise. 2 more of this film's cells were dropped for beginning to crystallise. r²SCAN relaxed the cells to zero pressure, though a cube keeps a shear stress of about 1 GPa, and aged them: it put a vacancy (neutral, and +2) or a proton at each O, or a hydride beside each metal atom, relaxed, undid that and relaxed again, and kept any form that was over 0.04 eV lower with no O–O or metal–metal bond. A wider search can still find lower ones. A sputtered or ALD film isn't made so, and its structure may differ.", "known_errors": "At 34 sites r²SCAN's search was repeated with twice the effort and another seed. Of their 50 lowest barriers, 37 stayed within 0.05 eV. The rest moved by a median of 24%, and three several-fold, mostly as the defect began in another form. At the full cutoff and with opposite finite differences, 12 hops' r²SCAN prefactors moved by 0.08 of a decade (root mean square; 20%), but the harmonic approximation itself wasn't tested. Converged again in cells eight times as large, in r²SCAN at the lower cutoff, 61 barriers moved by 0.10 eV (root mean square; 12% of their mean), and most where the defect rearranges the film widely. Nine more had saddles whose filled level lay over r²SCAN's conduction edge or within 0.3 eV of it, and at least four of those ionised. Even with their electrons kept at the defect, the nine fell by 25% on average (17% in HSE06 at those structures), and two by over 75%. At the same structures, 31 r²SCAN barriers differed in VASP by 0.05 eV (root mean square; 6%). Against the RPA at the same structures, 36 barriers of defects with H were on average 12% lower in r²SCAN, and 7 to 8% in HSE06 and DD-PBE0, while HISS's scattered by 12%. For 24 of bare vacancies, the root mean square difference was 5% in HSE06 and DD-PBE0, 10% in r²SCAN and 14% in HISS. ", "lab_check": "We found no measured barrier or rate that is known to be this defect's, so these values are unchecked. Models of films' anneals and transistors' drift that were built on like calculations have missed their tests against measurements.", "cell": {"atoms": "In12 Zn60 O78", "side_Å": 12.24, "film's_density_g/cm³": 5.92}, "site": "cell 3, site 78 (InZn3), an O that was chosen at random, apart from its cell's others", "charges": [{"charge": "+2", "start": {"vacant_O_site_in_the_perfect_film,_which_isn't_the_chosen_one": {"its_metals_(and_how_many_O_each_has)": "In at 2.18 Å (6 O), In at 2.18 Å (5 O), Zn at 2.19 Å (4 O), In at 2.24 Å (5 O)", "Bader_charge_e": -1.28, "electron's_potential_energy_over_the_mean_at_O_eV": -0.11}}, "search": "20 relaxations at neighbouring places, 47 NEBs and 40 saddles", "hops": [{"hop": "the vacancy moves", "saddles_on_the_way": 2, "film's_change": {"furthest_move": "O by 2.10 Å", "move_over_0.5_Å": "1 O and 5 Zn", "bonds_broken": "3 Zn–O", "bonds_made": "4 Zn–O"}, "saddle": {"its_unstable_mode_moves_most": "O", "moving_O's_metals": "In at 2.01 Å (4 O), In at 2.07 Å (5 O), Zn at 2.19 Å (4 O)", "atoms_within_3.5_Å_of_the_moving_O_xyz": "O 0.00 0.00 0.00; In -0.46 1.24 -1.51; In -1.40 -0.90 1.24; Zn 1.36 -1.60 -0.61; O 0.71 -2.21 1.12; Zn 1.94 1.39 1.60; O 2.56 -0.52 -1.69; O -0.35 -0.08 -3.18; O -2.22 2.14 1.09; O 1.10 2.56 -1.82; Zn 2.79 1.48 -1.43", "imaginary_wavenumber_cm⁻¹": 72}, "end": {"metals_about_the_emptied_site": "In3Zn"}, "end_over_the_start_eV": {"r²SCAN": 0.1, "HSE06": 0.12, "DD-PBE0": 0.12, "HISS": 0.17, "HSE06, relaxed": 0.11}, "barrier_eV": {"r²SCAN": 0.32, "HSE06": 0.31, "DD-PBE0": 0.31, "HISS": 0.35, "HSE06, relaxed": 0.31}, "barrier's_range_across_methods": {"eV": 0.03, "percent_of_their_mean": 10}, "zero-point_change_eV": 0.01, "rates": {"100 °C": {"prefactor_THz": 2.3, "log10_of_the_rate_per_second": {"r²SCAN": 8.0, "HSE06": 8.2, "DD-PBE0": 8.1, "HISS": 7.7, "HSE06, relaxed": 8.1}, "range_in_decades": 0.5}, "250 °C": {"prefactor_THz": 2.4, "log10_of_the_rate_per_second": {"r²SCAN": 9.3, "HSE06": 9.4, "DD-PBE0": 9.4, "HISS": 9.1, "HSE06, relaxed": 9.4}, "range_in_decades": 0.3}, "400 °C": {"prefactor_THz": 2.5, "log10_of_the_rate_per_second": {"r²SCAN": 10.0, "HSE06": 10.1, "DD-PBE0": 10.0, "HISS": 9.8, "HSE06, relaxed": 10.0}, "range_in_decades": 0.3}}}, {"hop": "the vacancy moves", "saddles_on_the_way": 3, "film's_change": {"furthest_move": "O by 3.05 Å", "move_over_0.5_Å": "3 O, 4 Zn and 1 In", "bonds_broken": "6 Zn–O", "bonds_made": "4 In–O and 3 Zn–O"}, "saddle": {"its_unstable_mode_moves_most": "O", "moving_O's_metals": "In at 2.10 Å (5 O), In at 2.13 Å (5 O), Zn at 2.43 Å (4 O), In at 2.60 Å (6 O)", "atoms_within_3.5_Å_of_the_moving_O_xyz": "O 0.00 0.00 0.00; In 2.00 0.63 -0.14; In -0.17 -0.99 -1.88; Zn -1.91 1.22 -0.88; In 0.61 -0.85 2.38; O -2.30 -0.64 -1.35; O 1.81 -0.24 -2.11; Zn -2.49 -1.24 0.58; O -1.63 -0.72 2.25; O 2.04 0.69 1.97; O -0.34 2.07 2.45; O -2.74 2.06 0.62", "imaginary_wavenumber_cm⁻¹": 126}, "end": {"metals_about_the_emptied_site": "InZn3"}, "end_over_the_start_eV": {"r²SCAN": 0.33, "HSE06": 0.4, "DD-PBE0": 0.4, "HISS": 0.39, "HSE06, relaxed": 0.41}, "barrier_eV": {"r²SCAN": 0.69, "HSE06": 0.77, "DD-PBE0": 0.78, "HISS": 0.83, "HSE06, relaxed": 0.77}, "barrier's_range_across_methods": {"eV": 0.14, "percent_of_their_mean": 18}, "zero-point_change_eV": 0.0, "rates": {"100 °C": {"prefactor_THz": 8.0, "log10_of_the_rate_per_second": {"r²SCAN": 3.5, "HSE06": 2.5, "DD-PBE0": 2.4, "HISS": 1.7, "HSE06, relaxed": 2.5}, "range_in_decades": 1.9}, "250 °C": {"prefactor_THz": 8.5, "log10_of_the_rate_per_second": {"r²SCAN": 6.3, "HSE06": 5.5, "DD-PBE0": 5.4, "HISS": 4.9, "HSE06, relaxed": 5.5}, "range_in_decades": 1.4}, "400 °C": {"prefactor_THz": 8.6, "log10_of_the_rate_per_second": {"r²SCAN": 7.8, "HSE06": 7.1, "DD-PBE0": 7.1, "HISS": 6.7, "HSE06, relaxed": 7.1}, "range_in_decades": 1.1}}}, {"hop": "the vacancy moves", "saddles_on_the_way": 2, "film's_change": {"furthest_move": "O by 2.43 Å", "move_over_0.5_Å": "2 O and 3 Zn", "bonds_broken": "2 In–O and 3 Zn–O", "bonds_made": "2 In–O and 2 Zn–O"}, "saddle": {"its_unstable_mode_moves_most": "O", "moving_O's_metals": "Zn at 1.96 Å (4 O), In at 2.11 Å (5 O)", "atoms_within_3.5_Å_of_the_moving_O_xyz": "O 0.00 0.00 0.00; Zn -1.76 -0.68 -0.54; In 1.48 -0.56 1.40; In 2.16 1.53 -1.04; In -1.52 1.89 1.49; O -1.50 -0.06 -2.47; O 0.41 2.64 1.28; In 0.48 -0.54 -2.90; O 2.82 0.99 0.80; O -1.43 -2.68 -0.58; O 0.56 2.55 -1.80; O 0.66 -2.45 1.90; Zn -1.39 1.89 -2.16; O -2.13 2.57 -0.50", "imaginary_wavenumber_cm⁻¹": 140}, "end": {"metals_about_the_emptied_site": "In3Zn"}, "end_over_the_start_eV": {"r²SCAN": 0.37, "HSE06": 0.35, "DD-PBE0": 0.36, "HISS": 0.36, "HSE06, relaxed": 0.33}, "barrier_eV": {"r²SCAN": 0.72, "HSE06": 0.77, "DD-PBE0": 0.78, "HISS": 0.9, "HSE06, relaxed": 0.77}, "barrier's_range_across_methods": {"eV": 0.18, "percent_of_their_mean": 23}, "zero-point_change_eV": -0.04, "rates": {"100 °C": {"prefactor_THz": 53.0, "log10_of_the_rate_per_second": {"r²SCAN": 4.0, "HSE06": 3.3, "DD-PBE0": 3.2, "HISS": 1.5, "HSE06, relaxed": 3.3}, "range_in_decades": 2.4}, "250 °C": {"prefactor_THz": 46.0, "log10_of_the_rate_per_second": {"r²SCAN": 6.7, "HSE06": 6.2, "DD-PBE0": 6.2, "HISS": 5.0, "HSE06, relaxed": 6.3}, "range_in_decades": 1.7}, "400 °C": {"prefactor_THz": 44.0, "log10_of_the_rate_per_second": {"r²SCAN": 8.2, "HSE06": 7.9, "DD-PBE0": 7.8, "HISS": 6.9, "HSE06, relaxed": 7.9}, "range_in_decades": 1.3}}}]}, {"charge": "0", "start": {"vacant_O_site_in_the_perfect_film": {"its_metals_(and_how_many_O_each_has)": "Zn at 1.98 Å (4 O), Zn at 2.01 Å (4 O), Zn at 2.01 Å (4 O), In at 2.17 Å (5 O)", "Bader_charge_e": -1.27, "electron's_potential_energy_over_the_mean_at_O_eV": -0.67}, "trapped_electrons": {"in_a_bond_whose_level_is_mixed_with_r²SCAN's_highest_valence_state,_or_lies_under_it": "In with 3 O (and gains 0.68 e), Zn with 3 O (and gains 0.37 e)", "closest_of_those_metals": "In–Zn at 2.73 Å, against 3.26 in the perfect film"}}, "search": "14 relaxations at neighbouring places, 23 NEBs and 25 saddles", "ionising": "It can give electrons to the conduction band. In r²SCAN the lowest such way found has its top 0.80 eV over the start. That is only an upper bound, and has no rate, since the band lies well over its true edge at this k-point.", "hops": [{"hop": "the vacancy moves", "saddles_on_the_way": 3, "at_the_highest": "a rearrangement on the way", "film's_change": {"furthest_move": "O by 3.04 Å", "move_over_0.5_Å": "1 O and 1 Zn", "bonds_broken": "1 In–O and 2 Zn–O", "bonds_made": "1 In–O and 3 Zn–O"}, "saddle": {"its_unstable_mode_moves_most": "O", "moving_O's_metals": "Zn at 1.86 Å (3 O), Zn at 1.94 Å (4 O), Zn at 1.99 Å (4 O)", "atoms_within_3.5_Å_of_the_moving_O_xyz": "O 0.00 0.00 0.00; Zn 1.42 0.81 -0.88; Zn 0.35 -1.41 1.28; Zn -1.87 -0.59 -0.33; O -1.68 -1.53 1.40; Zn 0.10 -1.26 -2.40; O -2.76 1.23 -0.48; O -1.94 -1.08 -2.20; O 1.45 -1.00 2.83; Zn -1.84 2.83 -0.09; O 1.29 2.13 -2.28; In 2.80 -1.46 -1.21; O 3.08 1.65 -0.19", "imaginary_wavenumber_cm⁻¹": 116}, "end": {"trapped_electrons": {"of_the_highest_filled_level": "Zn with 3 O has 22% (and gains 0.58 e), Zn with 3 O has 15% (and gains 0.33 e)", "closest_of_those_metals": "Zn–Zn at 2.78 Å, against 3.06 in the perfect film"}, "metals_about_the_emptied_site": "InZn3"}, "end_over_the_start_eV": {"r²SCAN": -0.04, "HSE06": 0.02, "DD-PBE0": 0.03, "HISS": 0.05, "HSE06, relaxed": 0.02}, "barrier_eV": {"r²SCAN": 0.56, "HSE06": 0.47, "DD-PBE0": 0.46, "HISS": 0.3, "HSE06, relaxed": 0.47}, "barrier's_range_across_methods": {"eV": 0.25, "percent_of_their_mean": 56}, "zero-point_change_eV": 0.08, "other_saddles_that_slow_it": [{"over_r²SCAN's_highest_eV": {"r²SCAN": -0.08, "HSE06": -0.05, "DD-PBE0": -0.05, "HISS": 0.05}, "imaginary_wavenumber_cm⁻¹": 73, "zero-point_change_eV": 0.03, "prefactor_THz": {"100 °C": 0.52, "250 °C": 0.61, "400 °C": 0.65}}, {"over_r²SCAN's_highest_eV": {"r²SCAN": -0.13, "HSE06": 0.11, "DD-PBE0": 0.17, "HISS": 0.44}, "imaginary_wavenumber_cm⁻¹": 182, "zero-point_change_eV": 0.04, "prefactor_THz": {"100 °C": 0.67, "250 °C": 0.85, "400 °C": 0.94}}], "rates": {"100 °C": {"prefactor_THz": 0.053, "log10_of_the_rate_per_second": {"DD-PBE0": 3.2}}, "250 °C": {"prefactor_THz": 0.075, "log10_of_the_rate_per_second": {"DD-PBE0": 5.7}}, "400 °C": {"prefactor_THz": 0.088, "log10_of_the_rate_per_second": {"DD-PBE0": 7.0}}}, "notes": ["At the end, in r²SCAN, the highest filled level lies over the conduction edge or within 0.3 eV of it, so in a larger cell the band may take its electrons.", "Its rates count the other saddles given too, while the barrier and the prefactor beside them are those of r²SCAN's highest alone. A height over it is from single points at both saddles, as the search left them, with spin tested only at a narrow gap.", "It has no rate in r²SCAN, HSE06, HISS and relaxed HSE06, where at another of its saddles the highest filled level lies over the conduction edge or within 0.3 eV of it."]}], "notes": ["Its first way out only rearranged the O about it, while its electrons stayed on the same two metals. The search went on past such minima, and counted them as its own site."]}], "note_on_the_runs": "A run of rough relaxations has up to four, with the time of all and the steps of the longest.", "run_times": ["rough r²SCAN relaxations of a search, in our DFT code, 11 runs (149 atoms): 73 to 914 s each on 4 vCPUs (AMD EPYC, Intel Xeon).", "rough r²SCAN bands, with their saddles and descents, in our DFT code, 35 runs (149 atoms): 105 to 2,119 s each on 8 vCPUs (AMD EPYC, Intel Xeon).", "rough r²SCAN bands, with their saddles and descents, in our DFT code, 35 runs (149 atoms): 172 to 2,412 s each on 4 vCPUs (AMD EPYC, Intel Xeon).", "r²SCAN saddle search and single point, in our DFT code, 5 runs (149 atoms): 159 to 464 s each on 8 vCPUs (AMD EPYC, Intel Xeon).", "single points in HSE06, DD-PBE0, HISS, with the search for lower states, in our DFT code, 6 runs (149 atoms): 35 to 55 s each on one H100.", "HSE06 saddle search and single point, in our DFT code, 3 runs (149 atoms): 23 to 27 s each on one H100.", "r²SCAN relaxation and single point, in our DFT code, 4 runs (149 atoms): 143 to 348 s each on 8 vCPUs (AMD EPYC, Intel Xeon).", "HSE06 relaxation and single point, in our DFT code, 3 runs (149 atoms): 22 to 30 s each on one H100.", "the whole cell's rough r²SCAN force constants, by finite differences, in our DFT code, 7 runs (149 atoms): 130 to 153 s each on one H100.", "single points in HSE06, DD-PBE0, HISS, with the search for lower states, in our DFT code, 2 runs (149 atoms): 471 to 2,646 s each on 16 vCPUs (AMD EPYC, Intel Xeon).", "HSE06 saddle search and single point, in our DFT code (149 atoms): 467 s on 16 vCPUs (AMD EPYC).", "HSE06 relaxation and single point, in our DFT code (149 atoms): 274 s on 16 vCPUs (AMD EPYC).", "the whole cell's rough r²SCAN force constants, by finite differences, in our DFT code (149 atoms): 2,271 s on 16 vCPUs (AMD EPYC).", "single points in r²SCAN, HSE06, DD-PBE0, HISS, with the search for lower states, in our DFT code, 5 runs (149 atoms): 40 to 143 s each on one H100."]}